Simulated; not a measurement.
{"subject": "Segregation of Ti to the Σ3 (112)[1-10] symmetric tilt boundary of Mo (bcc)", "series": ["Guests at the Σ3 (112)[1-10] symmetric tilt boundary of Mo (bcc), in which the guest changes", "Ti at the grain boundaries of Mo (bcc), in which the boundary changes", "Ti at the Σ3 (112)[1-10] symmetric tilt boundary of bcc metals, in which the host changes"], "method": "Plane-wave PAW r²SCAN, at a cutoff of 450 eV, with no spin–orbit coupling, zero-point energy or entropy. The periodic cell has 120 sites and one guest for every 0.73 nm² of the boundary, 8.9 Å from its images. Its size is fixed, and its second boundary, whose atoms are held, is 12.9 Å away. The learned potential PET-MAD proposed forms at the boundary from 18 starts. r²SCAN relaxed 3 of those forms, mostly the likeliest to be lowest. The perfect crystal, in a cell of 128 sites, was searched likewise. The starts had the guest both on sites and in holes, and an atom that it replaces goes to the perfect crystal. A guest beside a vacancy wasn't tried, and a large one may lie lower there. Relaxations ran to 0.015 eV/Å, looser than the program's default, on 6 k-points with a Gaussian smearing of 0.25 eV. Each energy is a single point on 30 k-points, at a smearing of 0.15 eV, with a search for lower electronic states, extrapolated to no smearing. In those the program solves a few k-points and interpolates to the rest, which isn't its default, and the search's trials take a coarser mesh. The other cells' meshes are about as dense. The other methods are such single points on r²SCAN's lowest structures, scaled to their own volume of Mo: PBEsol (330 eV, lengths × 0.9932) and RPBE (330 eV, lengths × 1.008). Neighbours are an element's atoms up to 1.25 times as far as its nearest. A segregation energy is a form's energy less that of the guest's lowest form in the perfect crystal, so a negative one means that the boundary binds it. Whether the guest would dissolve or precipitate isn't tested.", "known_errors": "In our tests on 14 cases in metals, twice the area moved the lowest segregation energy by 0.04 eV on average (6% of the mean size, and at most 0.20 eV), and the change in the work of separation by 0.05 eV on average (5% of the mean size, and at most 0.39 eV). Harder searches on other potentials found a form over 0.05 eV lower, in the bulk or at the boundary, in none of 40 random cases, and on the faces in 1 of 40.", "lab_check": "This sort missed its lab check, of segregation energies in metals. Differences between guests' enthalpies in one metal were off by 0.43 eV, or 139% of their measured size. The median of three of our higher-energy boundaries stood for a polycrystal. Ours is the lowest site's energy at 0 K, while a measurement is made hot, and averages over many sites.", "clean_boundary": {"method": "r²SCAN", "crystal": "bcc", "sigma": 3, "disorientation_deg": 60.0, "energy_J_m2": 0.627, "excess_volume_A": 0.07, "work_of_separation_J_m2": 5.64, "roomiest_hole_radius_A": 1.95, "roomiest_hole_radius_in_the_bulk_A": 1.76, "repeat_in_coincidence_cells": 1, "found_by": "A search of 3,682 trials on interatomic potentials, ranked by the learned PET-MAD, varied the grains' slide, the boundary's number of atoms and its repeat, at the crystal's composition. r²SCAN relaxed the lowest candidates, and this is the lowest of those that ended soundly, or the simplest that ties with it."}, "in_the_perfect_crystal": [{"form": "in place of Mo", "r²SCAN": {"site_without_the_guest": {"neighbours": "14 Mo at a mean 2.91 Å", "Voronoi_volume_A3": 15.6}, "guest_to_neighbours_A": {"Mo": [2.74, 2.74, 2.74, 2.74, 2.74, 2.74, 2.74, 2.74, 3.14, 3.14, 3.14, 3.14, 3.14, 3.14]}, "guest_Voronoi_volume_A3": 15.8, "largest_move_of_the_host_A": 0.01, "guest_Bader_charge_e": 1.2, "guest_Hirshfeld_moment_muB": 0.0}, "PBEsol": {"guest_Hirshfeld_moment_muB": 0.0}, "RPBE": {"guest_Hirshfeld_moment_muB": 0.0}}], "at_the_boundary": [{"form": "in place of Mo, on the plane (the roomiest site)", "such_places_per_nm2": 8.22, "r²SCAN": {"site_without_the_guest": {"neighbours": "14 Mo at a mean 2.94 Å", "Voronoi_volume_A3": 16.2}, "guest_to_neighbours_A": {"Mo": [2.74, 2.76, 2.77, 2.77, 2.78, 2.78, 2.78, 2.79, 3.16, 3.16, 3.16, 3.16, 3.18, 3.19]}, "guest_Voronoi_volume_A3": 16.3, "largest_move_of_the_host_A": 0.03, "guest_Bader_charge_e": 1.21, "guest_Hirshfeld_moment_muB": 0.0, "segregation_energy_eV": 0.13}, "PBEsol": {"guest_Hirshfeld_moment_muB": 0.0}, "RPBE": {"guest_Hirshfeld_moment_muB": 0.0}}, {"form": "in place of Mo, 2.6 Å from the plane (the tightest site)", "such_places_per_nm2": 16.45, "r²SCAN": {"site_without_the_guest": {"neighbours": "14 Mo at a mean 2.91 Å", "Voronoi_volume_A3": 15.6}, "guest_to_neighbours_A": {"Mo": [2.72, 2.73, 2.73, 2.74, 2.74, 2.75, 2.75, 2.79, 3.12, 3.13, 3.14, 3.14, 3.15, 3.16]}, "guest_Voronoi_volume_A3": 15.8, "largest_move_of_the_host_A": 0.03, "guest_Bader_charge_e": 1.2, "guest_Hirshfeld_moment_muB": 0.0, "segregation_energy_eV": 0.17}}, {"form": "in place of Mo, 1.4 Å from the plane", "such_places_per_nm2": 16.45, "r²SCAN": {"site_without_the_guest": {"neighbours": "13 Mo at a mean 2.89 Å", "Voronoi_volume_A3": 15.9}, "guest_to_neighbours_A": {"Mo": [2.71, 2.71, 2.72, 2.73, 2.73, 2.77, 2.81, 2.82, 3.09, 3.13, 3.13, 3.15, 3.15]}, "guest_Voronoi_volume_A3": 16.1, "largest_move_of_the_host_A": 0.06, "guest_Bader_charge_e": 1.17, "guest_Hirshfeld_moment_muB": 0.0, "segregation_energy_eV": 0.22}}], "lowest_form": {"segregation_energy_eV": {"r²SCAN": 0.13, "PBEsol": 0.15, "RPBE": 0.13}, "agreement": "The methods agree on the sign. In r²SCAN, PBEsol and RPBE the guest prefers the bulk. They span 0.02 eV, or 13% of the largest."}, "cohesion": {"method": "The cell is parted at the weakest cut that was found for the clean boundary (others may be as weak) by 13 Å of vacuum, with a dipole correction, and relaxed. The change in the work of separation is the guest's energy on the faces less that in its lowest form at the boundary (Rice and Wang's measure), so a positive one strengthens it and a negative one embrittles it. This is ideal brittle parting, with no plasticity, and it matters only as far as the guest gathers there. r²SCAN relaxed 3 of the potential's forms on the faces.", "lab_check": "This sort passed its lab check, of the sign of a guest's effect on cohesion in metals. Most of those measurements are loose, and the size of the change is unchecked.", "with_the_guest_in_its_lowest_form_on_or_just_under_either_face": {"form": "in place of Mo, in the outermost plane of a face", "r²SCAN": {"site_without_the_guest": {"neighbours": "8 Mo at a mean 2.80 Å"}, "guest_to_neighbours_A": {"Mo": [2.61, 2.72, 2.72, 2.76, 2.79, 3.05, 3.05, 3.1]}, "largest_move_of_the_host_A": 0.05, "guest_Bader_charge_e": 0.95, "guest_Hirshfeld_moment_muB": 0.32, "change_in_work_function_eV": -0.11, "segregation_energy_eV": 0.0}, "PBEsol": {"guest_Hirshfeld_moment_muB": 0.0}, "RPBE": {"guest_Hirshfeld_moment_muB": 0.0}, "change_in_work_of_separation_eV_per_guest": {"r²SCAN": -0.13, "PBEsol": -0.21, "RPBE": -0.13}, "at_this_coverage": {"r²SCAN": {"J_m2": -0.03, "percent_of_the_clean_work": -0.5}}, "agreement": "The methods agree on the sign. In r²SCAN, PBEsol and RPBE it lowers the work of separation of the boundary. They span 0.08 eV, or 38% of the largest."}, "with_the_guest_left_where_that_cut_finds_it": "the same form"}, "structure": {"about": "The lowest form at the boundary, relaxed in r²SCAN, in Å, from the guest outwards. The boundary is normal to z.", "cell": [[8.912, 0.0, 0.0], [4.456, 8.186, 0.0], [0.0, 0.0, 25.87]], "atoms": "Ti 0.00 0.00 0.00; Mo 0.00 -2.74 0.00; Mo 0.00 2.76 0.00; Mo 0.00 -0.90 2.62; Mo 0.00 -0.89 -2.62; Mo -2.24 0.94 1.36; Mo 2.24 0.94 1.36; Mo -2.24 0.94 -1.36; Mo 2.24 0.94 -1.36; Mo -2.22 -1.79 -1.36; Mo 2.22 -1.79 -1.36; Mo 2.22 -1.79 1.35; Mo -2.22 -1.79 1.35; Mo 0.00 1.83 2.61; Mo 0.00 1.83 -2.61; Mo 4.46 0.01 0.00; Mo 0.00 -3.63 -2.61; Mo 0.00 -3.63 2.61; Mo -2.23 0.03 3.90; Mo -2.23 0.04 -3.90; Mo 2.24 0.03 3.90; Mo 2.23 3.66 1.36; Mo 2.24 0.04 -3.90; Mo -2.23 3.66 1.36; Mo -2.22 3.67 -1.36; Mo 2.23 3.67 -1.36; Mo -4.46 -2.72 0.00; Mo -2.23 -2.69 -3.90; Mo -2.23 -2.70 3.90; Mo 4.46 2.75 0.00; Mo 2.23 -2.69 -3.90; Mo 2.23 -2.70 3.90; Mo -4.45 -0.90 -2.61; Mo -4.45 -0.90 2.61; Mo 0.00 0.94 5.18; Mo 0.01 0.94 -5.18; Mo -2.22 2.76 3.90; Mo -2.22 2.77 -3.90; Mo 2.23 2.76 3.90; Mo 2.23 2.77 -3.90; Mo 0.01 -1.79 5.17; Mo 0.01 -1.78 -5.17; Mo 4.46 1.83 2.60; Mo 4.46 1.83 -2.60; Mo -4.45 -3.62 -2.61; Mo -4.45 -3.62 2.61; Mo 0.00 3.66 5.18; Mo 0.01 3.67 -5.18; Mo -2.22 -0.88 6.47; Mo 4.46 0.94 5.17; Mo -2.22 -0.88 -6.47; Mo 2.23 -0.88 6.47; Mo 4.46 0.94 -5.18; Mo 2.23 -0.88 -6.47; Mo -4.45 -1.79 -5.18; Mo -4.45 -1.79 5.18; Mo -2.22 1.85 6.47; Mo -2.22 1.85 -6.47; Mo 2.23 1.85 6.47; Mo 2.23 1.85 -6.47; Mo -2.22 -3.61 6.47; Mo -2.22 -3.61 -6.47; Mo 2.23 -3.61 6.47; Mo 2.23 -3.61 -6.47; Mo 4.46 3.66 5.17; Mo 0.01 0.02 7.76; Mo 4.46 3.67 -5.17; Mo 0.01 0.02 -7.76; Mo 0.01 -2.71 7.76; Mo 0.01 -2.70 -7.76; Mo 0.01 2.75 7.76; Mo 0.01 2.76 -7.76; Mo 4.46 0.03 7.76; Mo 4.46 0.03 -7.76; Mo -4.45 -2.70 7.76; Mo -4.45 -2.70 -7.76; Mo -2.22 0.93 9.04; Mo 2.23 0.93 9.04; Mo -2.22 0.93 -9.04; Mo 2.23 0.93 -9.04; Mo 4.46 2.75 7.76; Mo 4.46 2.75 -7.76; Mo -2.22 -1.80 9.04; Mo -2.22 -1.80 -9.04; Mo 2.23 -1.80 9.04; Mo 2.23 -1.80 -9.04; Mo -2.22 3.66 9.04; Mo 2.23 3.66 9.04; Mo -2.22 3.66 -9.04; Mo 2.23 3.66 -9.04; Mo 0.01 -0.87 10.32; Mo 0.01 -0.87 -10.33; Mo 0.01 1.85 10.32; Mo 0.01 1.86 -10.33; Mo 0.01 -3.60 10.32; Mo 0.01 -3.60 -10.33; Mo -4.45 -0.87 10.32; Mo -4.45 -0.87 -10.33; Mo 4.46 1.85 10.32; Mo 4.46 1.86 -10.33; Mo -2.22 0.03 11.58; Mo -2.22 0.03 -11.58; Mo 2.24 0.03 11.58; Mo 2.24 0.03 -11.58; Mo -4.45 -3.60 10.32; Mo -4.45 -3.60 -10.33; Mo -2.22 -2.70 11.58; Mo -2.22 -2.70 -11.58; Mo 2.24 -2.70 11.58; Mo 2.24 -2.70 -11.58; Mo -2.22 2.76 11.58; Mo -2.22 2.76 -11.58; Mo 2.24 2.76 11.58; Mo 2.24 2.76 -11.58; Mo 0.01 0.95 12.93; Mo 0.01 -1.78 12.93; Mo 0.01 3.68 12.93; Mo 4.47 0.95 12.93; Mo -4.45 -1.78 12.93; Mo 4.47 3.68 12.93"}, "run_times": ["relaxations with the learned potential PET-MAD, which propose the guest's sites, 3 runs (120 to 128 atoms): 86 to 152 s each on 16 vCPUs (AMD EPYC).", "r²SCAN relaxation, 9 runs (120 to 129 atoms): 177 to 800 s each on 8 vCPUs (AMD EPYC).", "r²SCAN single point, with a search for lower electronic states, in the DFT code, 2 runs (120 to 128 atoms): 340 to 486 s each on 16 vCPUs (AMD EPYC).", "r²SCAN single point, with a search for lower electronic states, in the DFT code, 7 runs (120 to 128 atoms): 35 to 121 s each on one H200.", "PBEsol stresses of the perfect crystal, for its lattice, in the DFT code (1 atoms): 5 s on 16 vCPUs (AMD EPYC).", "PBEsol single point, with a search for lower electronic states, in the DFT code, 5 runs (120 to 128 atoms): 20 to 29 s each on one H200.", "RPBE stresses of the perfect crystal, for its lattice, in the DFT code (1 atoms): 4 s on 16 vCPUs (AMD EPYC).", "RPBE single point, with a search for lower electronic states, in the DFT code, 5 runs (120 to 128 atoms): 19 to 36 s each on one H200.", "RPBE single point, with a search for lower electronic states, in the DFT code (128 atoms): 17 s on one H100.", "r²SCAN relaxation, in which at least one calculation stopped for want of memory, 5 runs: 344 to 1,013 s each on 8 vCPUs (AMD EPYC).", "r²SCAN relaxation (120 atoms): 177 s on 16 vCPUs (AMD EPYC).", "r²SCAN relaxation, 3 runs (120 atoms): 18 to 19 s each on one H200.", "r²SCAN relaxation (120 atoms): 23 s on one H100.", "PBEsol single point, with a search for lower electronic states, in the DFT code (120 atoms): 27 s on one H100."]}